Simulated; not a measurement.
{"material": "Pnma NiSi(111) on Pnma SrZnO₂(100)", "family": "metals on semiconductors and insulators", "design": {"substrate": "SrZnO2", "film": "NiSi", "fit": 1}, "method": "One abrupt interface between two stoichiometric slabs in vacuum, at 0 K, with the film strained to the substrate. Indices are on the axes of each space group's standard setting. Each crystal was relaxed beforehand in r²SCAN+rVV10 in VASP. The learned potential PET-MAD ranked its faces and endings, and with D3 chose the arrangement, and but for magnetic metals and some other magnets set the film's thinning and inner displacements and each slab's far face, which DFT holds as they are. r²SCAN+rVV10 in our DFT code (PAW, 480 eV, dipole correction) relaxed up to 6 Å on each side of the interface, and the same atoms of each slab alone, for up to three pairs of endings. The values are those of the pair with the highest work of separation less the cost of its two cuts, which is the potential's less what the bare slabs gain in DFT. Band edges are those of the unstrained bulk crystals in HSE06, plus any spin–orbit shift from r²SCAN in VASP, lined up by the atoms' potentials in each slab's middle, and followed to the interface along any field there.", "check_against_measurements": {"summary": "The barriers were compared with published measurements on 249 pairs, whatever face was measured and with a pair's two barriers related by its measured gap, and were 0.45 eV off for electrons and 0.53 for holes (root mean square), with the largest misses on wide gaps. Their differences between two substrates under one metal beat predicting none, though for electrons only narrowly without the gaps of over 5 eV, but those between two metals on one substrate didn't: they were 0.44 eV off against 0.38, though 70% of those measured at 0.2 eV or more had the right sign. The works were compared with those of 62 pairs, mostly from liquid drops on ceramics or glass and then raised by 28% (the median by which the solid metals' calculated surface energies exceed their liquids' measured surface tensions), and were 0.76 J/m² too high on average, most of all on nitrides, SiC and diamond, and their differences were worse than predicting none (1.04 against 0.54 J/m²). The dipole is unchecked. Where two metals' barriers were calculated to differ by 0.65 eV or more, the measured difference was typically a third of that, so a ranking of metals is the calculation's, and may not hold in real contacts. The 25 electron barriers that were calculated at 0.6 eV or less, with 1.5 eV or more for holes, were 0.5 eV too low on average. About a fifth of the library was added after this comparison: most of its magnets, ordered alloys and semimetals, every crystal of over 24 atoms, and those with Pr, Nd or a noble gas. Eleven electron barriers with those metals, seven of them Cr's, were then 0.77 eV off, or 0.43 without Cr on BN, which was 2.2 eV too low. Three more were stopped unfinished.", "properties": {"electron barrier": {"bar": "missed, with an error in a change of substrate of 0.63 eV, against a bar of 0.40 and 1.31 for predicting no change", "least_change_taken_as_resolved": "0.65 eV"}, "hole barrier": {"bar": "missed, with an error in a change of substrate of 0.80 eV, against a bar of 0.40 and 1.71 for predicting no change", "least_change_taken_as_resolved": "0.8 eV"}}, "failed": {"a barrier's change between two metals on one substrate": "an error of 0.44 eV, against a bar of 0.40 and 0.38 for predicting no change", "work of separation": "an error in a change of 1.04 J/m², against a bar of 0.45 and 0.54 for predicting no change"}}, "known_limit": "Against measurements of liquid metals on crystals with a gap, this method's works of separation did worse than predicting no change. They are those of ideal, clean faces, and can be many times the measured ones, above all on diamond, SiC and nitrides.", "warnings": ["Nothing tests how far the two crystals would react in time, or whether this interface could be grown. Other faces, endings or oxygen contents can give very different values."], "caution": "Some of these results are doubtful; see the notes after them.", "substrate": {"formula": "SrZnO2", "space_group": "Pnma", "lattice_lengths_A": [5.791, 3.333, 11.318], "face": "(100)", "cells_in_the_ending": 1, "outer_planes_before_relaxing": "Zn, SrO at 0.5 Å, O at 1.4 Å, O at 2.0 Å (the cut goes through a plane of SrZnO₂, and leaves it partly filled, with SrO)", "on_the_relaxed_bare_face": "each element's outermost atom lies at a depth of 0.0 Å for O, 0.1 Å for Zn and 0.7 Å for Sr", "hse06_gap_eV": 3.86, "r2scan_rvv10_gap_without_spin_orbit_coupling_eV": 2.74, "spin_orbit_coupling_included": true, "bare_ionisation_energy_eV": 5.0, "bare_electron_affinity_eV": 1.15}, "film": {"formula": "NiSi", "space_group": "Pnma", "lattice_lengths_A": [5.109, 3.329, 5.567], "face": "(111)", "cells_in_the_ending": 1, "outer_planes_before_relaxing": "NiSi, NiSi₂ at 0.4 Å, Si at 0.8 Å, Ni₂ at 1.6 Å", "on_the_relaxed_bare_face": "each element's outermost atom lies at a depth of 0.0 Å for Si and 0.3 Å for Ni", "note": "The lattice lengths are the unstrained crystal's, and the bare levels the strained film's.", "bare_work_function_eV": 4.87}, "fit": "2 cells of NiSi(111) on 2 of SrZnO₂(100), with [01-1] along [010], in 75.4 Å² and 192 atoms; the film is strained by +2.9% and −3.4% in the plane and +0.4% along its normal", "values": {"electron_barrier_eV": 2.77, "hole_barrier_eV": 1.09, "work_of_separation_J_per_m2": 1.66, "shortest_distance_across_A": 1.59, "interface_dipole_eV": 0.95}, "standard_errors": {}, "definitions": {"electron_barrier_eV": "The substrate's conduction edge less the Fermi level.", "hole_barrier_eV": "The Fermi level less the substrate's valence edge.", "work_of_separation_J_per_m2": "The energy to part the interface into two relaxed slabs, with the film still strained.", "shortest_distance_across_A": "The shortest distance between an atom of the substrate and one of the film.", "interface_dipole_eV": "How far joining raises the film's levels against the substrate's, from where a common vacuum level puts them."}, "search": ["the learned potential PET-MAD, with D3's dispersion, relaxed 96 placings of 6 pairs of endings, and has a work of separation of 1.79 J/m² for this one", "SrZnO₂ ends, before relaxing and in one cell of its face, in Zn, SrO at 0.5 Å, O at 1.4 Å, O at 2.0 Å (the cut goes through a plane of SrZnO₂, and leaves it partly filled, with SrO)", "NiSi ends, before relaxing and in one cell of its face, in NiSi, NiSi₂ at 0.4 Å, Si at 0.8 Å, Ni₂ at 1.6 Å"], "other_endings": ["in the same DFT with NiSi ending in Ni, NiSi at 0.8 Å, NiSi₂ at 1.2 Å, Si at 1.5 Å (the cut goes through a plane of Ni₂, and leaves it partly filled, with Ni), which ranks 0.08 J/m² behind: electron barrier 2.55 eV, hole barrier 1.30 eV, dipole +1.13 eV and work of separation 1.45 J/m², with a bare work function of 4.83 eV for NiSi and Si–O nearest across (its joined cell's furthest atom, of Zn, moved 2.30 Å; less sure, for a rearranged joined cell and the start of a reaction or of mixing)", "in the same DFT with SrZnO₂ ending in SrO, Zn at 0.6 Å, O at 1.5 Å, O at 2.1 Å (the cut goes through a plane of SrZnO₂, and leaves it partly filled, with SrO) and NiSi ending in Ni, NiSi at 0.8 Å, NiSi₂ at 1.2 Å, Si at 1.5 Å (the cut goes through a plane of Ni₂, and leaves it partly filled, with Ni), which ranks 0.20 J/m² behind: electron barrier 1.73 eV, hole barrier 2.13 eV, dipole +2.14 eV and work of separation 1.43 J/m², with a bare ionisation energy of 4.81 eV for SrZnO₂, a bare work function of 4.83 eV for NiSi and Si–O nearest across (its joined cell's furthest atom, of Zn, moved 1.70 Å; less sure, for a rearranged joined cell and the start of a reaction or of mixing)"], "bonding": "shortest distance across 1.59 Å (Si–O, the film's atom first); contacts within 1.17 times their covalent radii and 0.7 Å of both atoms' shortest: Si–O 2.7 per nm² at 1.59–1.60 Å, Si–Zn 6.6 per nm² at 2.43–2.62 Å, Ni–Zn 2.7 per nm² at 2.53–2.85 Å, Si–Sr 2.7 per nm² at 3.11–3.21 Å", "structure": {"cell_A": [[-6.666, 0.0, 0.0], [-3.333, -11.318, 0.0], [0.0, 0.0, 48.0]], "symbols": "Zn O Sr O O Sr Zn O O Zn Sr O O Sr Zn O O Zn Sr O O Sr Zn O O Zn Sr O O Sr Zn O O Zn Sr O O Sr Zn O O Zn Sr O O Sr Zn O O Zn Sr O O Sr O Zn Zn O Sr O O Sr Zn O O Zn Sr O O Sr Zn O O Zn Sr O O Sr Zn O O Zn Sr O O Sr Zn O O Zn Sr O O Sr Zn O O Zn Sr O O Sr Zn O O Zn Sr O O Sr O Zn Ni Ni Si Ni Si Si Ni Si Ni Ni Si Ni Si Si Ni Si Ni Ni Si Ni Si Si Ni Si Ni Ni Si Ni Si Si Ni Si Ni Ni Si Ni Si Si Ni Si Ni Ni Si Ni Si Si Ni Si Ni Ni Si Ni Si Si Ni Si Ni Ni Si Ni Si Si Ni Si Ni Ni Si Ni Si Si Ni Si Ni Ni Si Ni Si Si Ni Si", "substrate_atoms": 112, "positions_from_the_learned_potential_A": [[-4.16, -4.35, 7.29], [-5.83, -5.39, 7.2], [-4.16, -7.26, 7.86], [-4.17, -3.03, 8.56], [-5.83, -8.53, 8.96], [-5.83, -4.17, 9.99], [-4.16, -1.53, 9.75], [-4.17, -6.16, 10.13], [-5.83, -0.52, 10.18], [-5.83, -7.19, 10.46], [-4.17, -9.89, 10.44], [-4.17, -2.89, 11.38], [-5.83, -8.43, 11.92], [-5.83, -1.48, 12.7], [-4.17, -4.19, 12.81], [-4.17, -10.86, 13.02], [-5.83, -5.2, 13.13], [-5.83, -9.84, 13.34], [-4.17, -7.15, 13.41], [-4.17, -2.74, 14.24], [-5.83, -8.57, 14.81], [-5.83, -4.17, 15.64], [-4.17, -1.47, 15.71], [-4.17, -6.12, 15.92], [-5.83, -0.46, 16.03], [-5.83, -7.13, 16.24], [-4.17, -9.83, 16.31], [-4.17, -2.92, 17.13], [-5.83, -8.4, 17.71], [-5.83, -1.49, 18.53], [-4.17, -4.19, 18.61], [-4.17, -10.86, 18.81], [-5.83, -5.2, 18.93], [-5.83, -9.84, 19.13], [-4.17, -7.15, 19.2], [-4.17, -2.74, 20.03], [-5.83, -8.57, 20.61], [-5.83, -4.17, 21.43], [-4.17, -1.47, 21.5], [-4.17, -6.12, 21.71], [-5.83, -0.46, 21.82], [-5.83, -7.12, 22.09], [-4.17, -9.81, 22.14], [-4.17, -2.95, 22.88], [-5.83, -8.38, 23.56], [-5.83, -1.5, 24.32], [-4.18, -4.21, 24.36], [-4.16, -10.86, 24.54], [-5.83, -5.25, 24.75], [-5.83, -9.89, 24.93], [-4.16, -7.2, 25.16], [-4.18, -2.77, 25.75], [-5.83, -8.6, 26.36], [-5.86, -3.85, 27.03], [-4.17, -5.42, 27.86], [-5.89, -9.22, 28.05], [-7.5, -4.35, 7.29], [-2.5, -5.39, 7.2], [-7.5, -7.26, 7.86], [-7.5, -3.03, 8.56], [-9.16, -8.53, 8.96], [-2.5, -4.17, 9.99], [-0.83, -1.53, 9.75], [-7.5, -6.16, 10.13], [-2.5, -0.52, 10.18], [-2.5, -7.19, 10.46], [-7.5, -9.89, 10.44], [-7.5, -2.89, 11.38], [-2.5, -8.43, 11.92], [-2.5, -1.48, 12.7], [-7.5, -4.19, 12.81], [-7.5, -10.86, 13.02], [-2.5, -5.2, 13.13], [-9.17, -9.84, 13.34], [-7.5, -7.15, 13.41], [-0.83, -2.74, 14.24], [-9.17, -8.57, 14.81], [-2.5, -4.17, 15.64], [-0.83, -1.47, 15.71], [-7.5, -6.12, 15.92], [-2.5, -0.46, 16.03], [-2.5, -7.13, 16.24], [-7.5, -9.83, 16.31], [-7.5, -2.92, 17.13], [-2.5, -8.4, 17.71], [-2.5, -1.49, 18.53], [-7.5, -4.19, 18.61], [-7.5, -10.86, 18.81], [-2.5, -5.2, 18.93], [-9.17, -9.84, 19.13], [-7.5, -7.15, 19.2], [-0.83, -2.74, 20.03], [-9.17, -8.57, 20.61], [-2.5, -4.17, 21.43], [-0.83, -1.47, 21.5], [-7.5, -6.12, 21.71], [-2.5, -0.46, 21.82], [-2.5, -7.12, 22.09], [-7.5, -9.81, 22.14], [-7.5, -2.95, 22.87], [-2.5, -8.38, 23.56], [-2.5, -1.51, 24.32], [-7.48, -4.22, 24.34], [-7.5, -10.87, 24.53], [-2.5, -5.24, 24.72], [-9.16, -9.88, 24.93], [-7.5, -7.17, 25.24], [-0.83, -2.76, 25.71], [-9.15, -8.63, 26.4], [-2.48, -3.94, 26.93], [-7.48, -5.8, 27.65], [-9.09, -9.6, 27.95], [-8.63, -10.78, 40.8], [-5.93, -10.47, 40.41], [-5.76, -8.33, 40.04], [-2.06, -1.52, 39.64], [-9.11, -9.0, 39.66], [-3.93, -11.07, 39.8], [-6.02, -1.56, 39.39], [-4.04, -0.37, 39.26], [-7.17, -9.48, 38.46], [-4.41, -9.31, 38.33], [-2.5, -1.5, 37.45], [-0.55, -0.27, 37.35], [-7.51, -7.7, 37.14], [-9.13, -9.74, 37.16], [-4.42, -0.19, 36.97], [-5.77, -10.33, 36.8], [-5.53, -8.17, 36.01], [-2.75, -7.93, 35.76], [-0.81, -0.09, 35.03], [-8.85, -10.22, 34.83], [-4.14, -0.69, 34.68], [-7.45, -8.37, 34.64], [-6.07, -10.15, 34.5], [-4.1, -8.97, 34.31], [-2.17, -1.13, 33.54], [-6.08, -0.91, 33.3], [-9.11, -10.04, 32.54], [-7.15, -8.82, 32.29], [-5.8, -10.64, 32.16], [-4.13, -1.37, 32.15], [-4.39, -8.77, 32.05], [-2.43, -7.57, 31.84], [-3.81, -11.08, 31.1], [-7.7, -10.85, 30.86], [-7.56, -8.73, 29.95], [-5.59, -7.54, 30.0], [-4.16, -9.29, 29.79], [-5.75, -11.23, 29.56], [-0.99, -1.68, 29.54], [-5.73, -0.41, 29.22], [-6.97, -5.12, 40.8], [-4.26, -4.81, 40.41], [-4.09, -2.67, 40.04], [-3.73, -7.18, 39.64], [-7.44, -3.34, 39.66], [-2.26, -5.42, 39.8], [-7.68, -7.22, 39.39], [-5.7, -6.03, 39.26], [-5.5, -3.82, 38.46], [-2.75, -3.65, 38.33], [-4.16, -7.15, 37.45], [-2.22, -5.93, 37.35], [-5.84, -2.04, 37.14], [-7.46, -4.08, 37.16], [-6.08, -5.85, 36.97], [-4.1, -4.67, 36.8], [-3.87, -2.51, 36.01], [-1.08, -2.27, 35.76], [-2.48, -5.75, 35.03], [-7.18, -4.57, 34.83], [-5.81, -6.35, 34.68], [-5.78, -2.71, 34.64], [-4.41, -4.49, 34.5], [-2.44, -3.32, 34.34], [-3.84, -6.78, 33.55], [-7.74, -6.56, 33.31], [-7.5, -4.43, 32.48], [-5.55, -3.22, 32.37], [-4.16, -5.0, 32.12], [-5.77, -6.96, 32.19], [-2.8, -3.16, 32.13], [-0.8, -1.95, 31.79], [-2.19, -5.4, 30.86], [-6.04, -5.16, 30.73], [-5.77, -2.93, 30.07], [-3.79, -1.76, 29.86], [-2.24, -3.39, 29.96], [-4.23, -5.76, 29.42], [-2.82, -7.52, 29.66], [-7.42, -6.25, 29.18]], "relaxed_positions_A": [[-4.16, -4.35, 7.29], [-5.83, -5.39, 7.2], [-4.16, -7.26, 7.86], [-4.17, -3.03, 8.56], [-5.83, -8.53, 8.96], [-5.83, -4.17, 9.99], [-4.16, -1.53, 9.75], [-4.17, -6.16, 10.13], [-5.83, -0.52, 10.18], [-5.83, -7.19, 10.46], [-4.17, -9.89, 10.44], [-4.17, -2.89, 11.38], [-5.83, -8.43, 11.92], [-5.83, -1.48, 12.7], [-4.17, -4.19, 12.81], [-4.17, -10.86, 13.02], [-5.83, -5.2, 13.13], [-5.83, -9.84, 13.34], [-4.17, -7.15, 13.41], [-4.17, -2.74, 14.24], [-5.83, -8.57, 14.81], [-5.83, -4.17, 15.64], [-4.17, -1.47, 15.71], [-4.17, -6.12, 15.92], [-5.83, -0.46, 16.03], [-5.83, -7.13, 16.24], [-4.17, -9.83, 16.31], [-4.17, -2.92, 17.13], [-5.83, -8.4, 17.71], [-5.83, -1.49, 18.53], [-4.17, -4.19, 18.61], [-4.17, -10.86, 18.81], [-5.83, -5.2, 18.93], [-5.83, -9.84, 19.13], [-4.17, -7.15, 19.2], [-4.17, -2.74, 20.03], [-5.83, -8.57, 20.61], [-5.83, -4.17, 21.43], [-4.17, -1.47, 21.5], [-4.17, -6.12, 21.71], [-5.83, -0.46, 21.82], [-5.83, -7.13, 22.06], [-4.17, -9.82, 22.1], [-4.17, -2.94, 22.89], [-5.83, -8.37, 23.56], [-5.83, -1.49, 24.31], [-4.18, -4.22, 24.35], [-4.16, -10.86, 24.52], [-5.83, -5.25, 24.78], [-5.83, -9.89, 24.91], [-4.17, -7.21, 25.11], [-4.17, -2.79, 25.76], [-5.84, -8.62, 26.38], [-5.86, -3.88, 26.98], [-4.18, -5.45, 27.86], [-5.83, -9.13, 28.09], [-7.5, -4.35, 7.29], [-2.5, -5.39, 7.2], [-7.5, -7.26, 7.86], [-7.5, -3.03, 8.56], [-9.16, -8.53, 8.96], [-2.5, -4.17, 9.99], [-0.83, -1.53, 9.75], [-7.5, -6.16, 10.13], [-2.5, -0.52, 10.18], [-2.5, -7.19, 10.46], [-7.5, -9.89, 10.44], [-7.5, -2.89, 11.38], [-2.5, -8.43, 11.92], [-2.5, -1.48, 12.7], [-7.5, -4.19, 12.81], [-7.5, -10.86, 13.02], [-2.5, -5.2, 13.13], [-9.17, -9.84, 13.34], [-7.5, -7.15, 13.41], [-0.83, -2.74, 14.24], [-9.17, -8.57, 14.81], [-2.5, -4.17, 15.64], [-0.83, -1.47, 15.71], [-7.5, -6.12, 15.92], [-2.5, -0.46, 16.03], [-2.5, -7.13, 16.24], [-7.5, -9.83, 16.31], [-7.5, -2.92, 17.13], [-2.5, -8.4, 17.71], [-2.5, -1.49, 18.53], [-7.5, -4.19, 18.61], [-7.5, -10.86, 18.81], [-2.5, -5.2, 18.93], [-9.17, -9.84, 19.13], [-7.5, -7.15, 19.2], [-0.83, -2.74, 20.03], [-9.17, -8.57, 20.61], [-2.5, -4.17, 21.43], [-0.83, -1.47, 21.5], [-7.5, -6.12, 21.71], [-2.5, -0.46, 21.82], [-2.5, -7.13, 22.06], [-7.5, -9.82, 22.1], [-7.5, -2.95, 22.88], [-2.5, -8.37, 23.55], [-2.5, -1.5, 24.31], [-7.49, -4.22, 24.33], [-7.5, -10.87, 24.52], [-2.5, -5.26, 24.74], [-9.16, -9.88, 24.88], [-7.5, -7.18, 25.17], [-0.83, -2.77, 25.72], [-9.14, -8.62, 26.38], [-2.48, -3.97, 26.89], [-7.47, -5.8, 27.7], [-9.25, -9.64, 27.86], [-8.64, -10.78, 40.84], [-5.94, -10.47, 40.46], [-5.77, -8.33, 40.08], [-2.07, -1.52, 39.68], [-9.12, -9.0, 39.7], [-3.94, -11.08, 39.84], [-6.03, -1.56, 39.43], [-4.04, -0.37, 39.3], [-7.17, -9.48, 38.5], [-4.42, -9.31, 38.38], [-2.5, -1.5, 37.49], [-0.56, -0.27, 37.39], [-7.51, -7.7, 37.18], [-9.14, -9.74, 37.2], [-4.43, -0.19, 37.01], [-5.78, -10.33, 36.84], [-5.54, -8.17, 36.05], [-2.76, -7.93, 35.8], [-0.82, -0.09, 35.07], [-8.86, -10.23, 34.87], [-4.15, -0.69, 34.72], [-7.45, -8.37, 34.68], [-6.08, -10.15, 34.54], [-4.11, -8.97, 34.33], [-2.18, -1.13, 33.59], [-6.09, -0.91, 33.34], [-9.09, -10.03, 32.56], [-7.13, -8.82, 32.32], [-5.79, -10.66, 32.17], [-4.14, -1.34, 32.15], [-4.39, -8.76, 32.08], [-2.43, -7.55, 31.86], [-3.78, -11.07, 31.12], [-7.69, -10.82, 30.83], [-7.57, -8.68, 29.99], [-5.57, -7.53, 30.04], [-4.1, -9.28, 29.79], [-5.7, -11.24, 29.59], [-0.98, -1.69, 29.6], [-5.76, -0.38, 29.22], [-6.98, -5.12, 40.84], [-4.27, -4.81, 40.46], [-4.1, -2.67, 40.08], [-3.73, -7.18, 39.68], [-7.45, -3.34, 39.7], [-2.27, -5.42, 39.84], [-7.69, -7.22, 39.43], [-5.71, -6.03, 39.3], [-5.51, -3.82, 38.5], [-2.75, -3.65, 38.38], [-4.17, -7.16, 37.49], [-2.23, -5.93, 37.39], [-5.85, -2.04, 37.18], [-7.47, -4.08, 37.2], [-6.09, -5.85, 37.01], [-4.11, -4.67, 36.84], [-3.88, -2.51, 36.05], [-1.09, -2.27, 35.8], [-2.48, -5.75, 35.07], [-7.19, -4.57, 34.87], [-5.82, -6.35, 34.72], [-5.79, -2.71, 34.68], [-4.42, -4.49, 34.54], [-2.44, -3.32, 34.36], [-3.85, -6.78, 33.59], [-7.76, -6.56, 33.36], [-7.49, -4.43, 32.5], [-5.53, -3.22, 32.39], [-4.13, -5.0, 32.15], [-5.77, -6.94, 32.22], [-2.78, -3.14, 32.14], [-0.79, -1.94, 31.82], [-2.2, -5.36, 30.88], [-6.02, -5.15, 30.77], [-5.77, -2.97, 30.06], [-3.81, -1.75, 29.88], [-2.3, -3.38, 29.94], [-4.25, -5.74, 29.42], [-2.82, -7.47, 29.7], [-7.4, -6.23, 29.23]], "largest_force_eV_per_A": 0.037}, "notes_on_the_results": {"warnings": ["SrZnO₂'s bare levels, and so the dipole, are those of its partly filled plane, and may be far from a real surface's. So may the line-up, where the crystals hardly bond.", "The joined cell has rearranged, moving an atom of Zn in SrZnO₂ by 2.5 Å, and another search could end elsewhere.", "The crystals have begun to react or mix, and the values include that. These atoms have lost at least half of their shortest bonds to their own crystal, and are bonded to the other: 2 O of SrZnO₂ (from Zn to Si) and 2 Zn of SrZnO₂ (from O to Si)."]}, "run_times": ["structure search with the learned potential PET-MAD and D3 (192 atoms): 682 s on 16 vCPUs (AMD EPYC).", "r²SCAN+rVV10 potentials and edges of a bulk crystal in our DFT code (16 atoms): 10 s on 16 vCPUs (Intel Xeon).", "HSE06 band edges of a bulk crystal in our DFT code (16 atoms): 8 s on 16 vCPUs (AMD EPYC).", "r²SCAN+rVV10 relaxation of a slab in our DFT code, 7 runs (80 to 192 atoms): 97 to 1,722 s each on 16 vCPUs (AMD EPYC, Intel Xeon).", "r²SCAN+rVV10 single point of a slab in our DFT code, 3 runs (192 atoms): 428 to 606 s each on 60 vCPUs (Intel Xeon).", "r²SCAN+rVV10 single point of a slab in our DFT code, 4 runs (80 to 112 atoms): 123 to 258 s each on 16 vCPUs (Intel Xeon)."]}